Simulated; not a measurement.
{"material": "amorphous Ge₉As₈Se₈₃", "family": "chalcogenide glasses", "design": {"Ge": 9, "As": 8, "Sb": 0, "Si": 0, "Ga": 0, "chalcogens": {"Se": 100}}, "nominal_atomic_percent": {"Ge": 9, "As": 8, "Se": 83.0}, "method": "One small cell of this glass, which a learned potential quenched from the melt. r²SCAN-D3 in the DFT code relaxed the atoms without spin, in a cell whose volume the potential had set, and HSE06 was run on the result. A gap lies between a cell's highest filled and lowest empty levels at Γ. The gap without tail states leaves about four orbitals per hundred atoms out of each band. The formation energy is from the elements' crystals, with no correction. The quench is many orders of magnitude faster than any real melt's, and the glass has no hydrogen or pores, so a deposited film may be denser or lighter. This composition may crystallise or unmix when it is really melted. In tests r²SCAN-D3 lowered the potential's resting cells by 20 to 75 meV/atom, so the potential's structures are approximate.", "check_against_measurements": "None of these values has been checked against measurements.", "atoms_in_the_cell": {"As": 6, "Ge": 7, "Se": 65}, "shows_crystalline_order": false, "formation_energy_ev_per_atom": -0.003, "r2scan_gap_ev": 1.304, "r2scan_gap_without_tail_states_ev": 1.719, "hse06_gap_ev": 1.872, "hse06_gap_without_tail_states_ev": 2.324, "relaxation": {"converged": true, "steps": 35, "energy_change_ev": -4.926, "largest_force_left_ev_per_angstrom": 0.052}, "structure_from_the_learned_potential": {"cubic_cell_side_angstrom": 13.534, "positions_angstrom": {"As": [[0.278, 11.179, 4.445], [9.378, 3.924, 0.15], [0.416, 9.344, 12.303], [11.527, 3.707, 6.03], [6.524, 6.927, 12.456], [1.519, 11.268, 9.873]], "Ge": [[6.196, 3.663, 1.856], [3.429, 12.216, 3.133], [13.128, 0.444, 6.596], [4.045, 5.93, 2.178], [9.45, 9.755, 13.366], [6.549, 0.337, 3.72], [2.103, 8.937, 1.822]], "Se": [[0.629, 2.198, 0.398], [1.877, 13.356, 6.957], [4.262, 13.051, 1.06], [13.142, 2.241, 5.028], [1.766, 4.722, 11.28], [4.834, 12.077, 11.201], [4.582, 13.326, 4.897], [10.845, 4.725, 3.907], [4.681, 4.165, 7.434], [4.096, 4.493, 11.49], [8.757, 7.268, 5.573], [3.248, 6.605, 4.332], [1.742, 11.091, 6.398], [7.526, 9.41, 1.185], [0.925, 7.969, 6.554], [5.898, 12.884, 9.273], [8.3, 7.442, 10.901], [6.574, 12.975, 1.51], [11.329, 7.057, 8.399], [4.87, 6.592, 10.723], [2.688, 13.039, 11.107], [13.016, 8.675, 8.288], [1.36, 10.736, 0.497], [10.356, 0.459, 0.386], [10.424, 2.767, 11.824], [0.207, 7.896, 2.916], [13.003, 11.242, 11.148], [9.112, 10.422, 9.791], [5.538, 9.177, 8.884], [8.867, 9.501, 6.349], [9.197, 11.588, 11.84], [8.266, 12.837, 5.058], [10.122, 4.338, 10.11], [11.131, 10.422, 1.379], [0.896, 5.606, 6.85], [7.078, 2.66, 3.814], [10.516, 0.332, 9.538], [12.481, 5.447, 0.113], [1.034, 2.506, 11.63], [10.115, 7.67, 12.414], [3.043, 7.228, 0.443], [1.682, 4.883, 4.757], [9.986, 12.391, 2.072], [7.191, 2.935, 13.359], [10.339, 2.379, 1.769], [0.536, 4.314, 1.427], [11.936, 12.194, 5.595], [2.377, 9.244, 10.886], [8.26, 3.599, 7.28], [4.566, 7.842, 7.21], [12.207, 5.426, 9.855], [3.814, 3.582, 1.825], [6.435, 6.02, 2.226], [9.997, 11.98, 8.225], [5.455, 11.207, 7.681], [12.279, 7.624, 1.073], [12.579, 1.213, 8.81], [9.689, 2.118, 6.126], [6.236, 2.402, 7.41], [7.851, 10.59, 4.502], [6.088, 6.032, 7.065], [1.192, 13.051, 3.246], [5.999, 9.242, 12.948], [10.907, 6.975, 4.652], [3.69, 9.834, 3.372]]}}, "structure_relaxed_by_dft": {"cubic_cell_side_angstrom": 13.534, "positions_angstrom": {"As": [[0.211, 11.059, 4.79], [9.399, 4.158, 0.226], [0.293, 9.125, 12.314], [11.034, 3.621, 6.583], [7.634, 6.445, 12.169], [1.236, 11.319, 10.015]], "Ge": [[6.219, 3.438, 1.835], [3.071, 12.057, 3.093], [12.961, 0.359, 6.913], [4.162, 5.798, 2.025], [8.736, 10.254, 13.272], [6.321, 0.178, 3.516], [1.852, 8.645, 2.03]], "Se": [[0.684, 2.572, 12.607], [1.779, 0.053, 6.934], [3.791, 12.791, 0.957], [12.756, 2.301, 5.545], [2.939, 5.105, 11.025], [4.436, 12.643, 11.09], [4.313, 13.335, 4.672], [11.058, 5.051, 4.605], [5.617, 4.883, 6.366], [4.986, 4.237, 11.966], [8.335, 7.125, 4.564], [3.513, 6.354, 4.251], [1.843, 11.288, 6.545], [6.775, 9.284, 0.734], [0.309, 7.355, 6.331], [5.493, 13.126, 9.072], [9.217, 7.546, 10.703], [6.123, 13.01, 1.252], [12.261, 7.747, 9.651], [6.592, 5.087, 10.48], [2.192, 13.274, 11.127], [0.702, 8.182, 8.487], [0.732, 10.336, 0.844], [11.342, 1.003, 0.464], [10.445, 3.088, 11.824], [0.414, 6.956, 3.012], [12.775, 11.072, 11.334], [9.058, 10.707, 9.645], [5.784, 9.543, 9.279], [7.158, 8.899, 5.413], [7.86, 11.579, 11.501], [8.166, 12.567, 4.585], [10.589, 4.366, 9.877], [10.376, 11.102, 1.309], [1.519, 5.322, 6.868], [6.947, 2.465, 3.862], [10.422, 0.599, 9.73], [12.535, 6.008, 13.183], [1.846, 3.197, 10.468], [10.255, 8.541, 12.561], [3.278, 7.426, 0.536], [2.128, 4.468, 4.841], [9.843, 13.277, 1.885], [7.498, 2.651, 13.519], [10.882, 2.908, 1.716], [0.768, 4.472, 0.28], [11.866, 12.04, 5.899], [2.406, 9.517, 11.157], [8.063, 2.654, 8.314], [4.367, 7.81, 8.747], [12.693, 5.4, 9.949], [3.819, 3.467, 1.601], [6.545, 5.796, 1.989], [9.288, 12.635, 8.369], [5.241, 11.235, 7.665], [11.985, 7.009, 1.768], [12.743, 0.43, 9.274], [9.264, 1.965, 6.384], [5.841, 2.947, 7.698], [8.137, 10.403, 3.757], [6.224, 6.782, 7.525], [0.845, 12.865, 3.318], [6.043, 8.244, 12.281], [10.559, 7.084, 5.604], [3.24, 9.727, 3.659]]}}, "run_times": ["a learned potential's quench at 0.5 K/ps in LAMMPS, 4 melts to a run, 4 runs (400 atoms): 6,169 to 7,410 s each on 4 vCPUs (AMD EPYC).", "a learned potential's quench of 6 small cells in LAMMPS (78 atoms): 253 s on 4 vCPUs (AMD EPYC).", "r²SCAN-D3 relaxation, 6 runs (77 to 78 atoms): 410 to 934 s each on 16 vCPUs (AMD EPYC, Intel Xeon).", "r²SCAN-D3 single point, 6 runs (77 to 78 atoms): 10 to 27 s each on 16 vCPUs (AMD EPYC, Intel Xeon).", "HSE06 single point, 6 runs (77 to 78 atoms): 26 to 57 s each on 16 vCPUs (AMD EPYC, Intel Xeon)."]}